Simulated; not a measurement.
{"film": "amorphous In–Ga–Sn–Zn oxide (In:Ga:Sn:Zn = 2:1:1:2)", "defect": "an oxygen vacancy", "series": "Oxygen vacancies in amorphous In–Ga–Sn–Zn oxide (In:Ga:Sn:Zn = 2:1:1:2), from site to site", "method": "Plane-wave PAW DFT in our DFT code, at the one k-point (¼, ¼, ¼) and at the film's own fixed lattice. r²SCAN found the structures, with the middle of a smooth cutoff at 330 eV in the searches and then at 540 eV. HSE06, DD-PBE0 and HISS are single points at those structures, at 510 eV. DD-PBE0 has 1/ε∞ = 0.259 of exact exchange, by the film's calculated ε∞, and HISS is a double range-separated hybrid. An even number of electrons was relaxed without spin, and then tested for a lower magnetic state in r²SCAN, but in the hybrids only at saddles with a narrow gap. \"HSE06, relaxed\" is no single point, but has each structure converged again in HSE06. At each charge DFT relaxed starting structures about the site, and for a full shell that stayed there a learned potential proposed more. The lowest form at the site was taken, which needn't be the lowest in the cell. Where hops were searched, it then settled, step by step, into any lower minimum that it reaches with its electrons kept, either over less than 0.2 eV or, if that minimum is no hop away, by a way no higher than its lowest hop. Values are for the settled form unless they say otherwise. A vacancy lies at that O site of the perfect film which is left over when all O are matched to those by the least movement, so it can move while trapped electrons stay on some of the same metals. An ionised one often settles at another site, and its main level then includes that move. Annealing, which wasn't done, would let an ionised one find lower sites and the glass close up further about it, and so raise its levels. Where no other start held two electrons, some moved metals or an O by 1 to 3 Å to make room for them, and how fast such a form arises is unknown. A hop moves an O or H by over 1.5 Å to another site, or changes what an H is bonded to. It keeps any trapped electrons at every minimum and saddle on its way, and in r²SCAN has a barrier back of at least 0.15 eV. Its barrier is r²SCAN's highest saddle over the start, with no zero-point energy or correction for images. Where it has several, those within 0.1 eV of that one were tested too, and some lower ones, as where its prefactor is large. Its rate adds the waiting time over any of them that lengthens the wait by a quarter or more in some method. An untested one may still be the slowest. A rate is along that one way, and counts no time in any minimum but the start. A hop's end may fall further. A single hop may be undone, so these aren't the activation energies of diffusion. Climbing-image nudged elastic bands (NEBs) ran towards the likeliest neighbouring minima. A saddle was sought at each hump, and any that converged was relaxed down both sides, until saddles, or NEBs with no hump, joined the two ends, or a few rounds had run. The lowest hops found are given, with each sort of end in turn. Rates are from harmonic transition-state theory with quantum modes and no thermal expansion, times Skodje and Truhlar's tunnelling factor for a parabolic barrier. A prefactor is one saddle's rate divided by exp(−barrier/kT), so it includes the zero-point energy, which the barrier leaves out. Every method's rate has r²SCAN's prefactor, in which any other mode within 15 cm⁻¹ of zero counts as 15. The modes are the whole cell's, at the lower cutoff. Structures and charges are r²SCAN's. A metal counts as bonded to O and to H within 2.65 and 2.45 Å for In, 2.35 and 2.2 Å for Ga, 2.6 and 2.35 Å for Sn and 2.5 and 2.25 Å for Zn. A bond to O is broken or made if it passes that by 0.15 Å on both sides. Coordinates are in Å from the O, the vacant site, the H or the middle of two H.", "film's_making": "The film is modelled by 6 cubic and periodic cells of 145 atoms, with no surface and no hydrogen of their own. They're fully oxidised (In at +3, Ga at +3, Sn at +4, Zn at +2), so no cation dopes them, and they have no carriers. A learned potential cooled each from a melt, at 30 K/ps from 1,900 to 700 K, at no pressure. Its cations began mixed at random, and cells so small can't show whether they would separate. 1 more of this film's cells was dropped for beginning to crystallise. r²SCAN relaxed the cells to zero pressure, though a cube keeps a shear stress, mostly of 1 to 2 GPa, and aged them: it put a vacancy (neutral, and +2) or a proton at each O, or a hydride beside each metal atom, relaxed, undid that and relaxed again, and kept forms that were over 0.04 eV lower with no O–O or metal–metal bond. A wider search can still find lower ones. A sputtered or ALD film isn't made so, and its structure may differ.", "known_errors": "A random sample of defects was repeated, across some tens of amorphous oxides of In or Sn with various other cations. At the same structures, 55 r²SCAN barriers differed in VASP by 0.04 eV (root mean square; 5% of their mean). Against the RPA at the same structures, 227 barriers differed by 14% of their mean in r²SCAN, 8% in HSE06, 7% in DD-PBE0 and 18% in HISS (root mean squares). On average r²SCAN's were 7% lower, and HISS's 7% higher. The following tests are of the same methods in amorphous In–Ga–Zn oxides, and not in this film. At 34 sites r²SCAN's search was repeated with twice the effort and another seed. Of their 50 lowest barriers, 37 stayed within 0.05 eV. The rest moved by a median of 24%, and three several-fold, mostly as the defect began in another form. At the full cutoff and with opposite finite differences, 12 hops' r²SCAN prefactors moved by 0.08 of a decade (root mean square; 20%), but the harmonic approximation itself wasn't tested. Converged again in cells eight times as large, in r²SCAN at the lower cutoff, 61 barriers moved by 0.10 eV (root mean square; 12% of their mean), and most where the defect rearranges the film widely. Nine more had saddles whose filled level lay over r²SCAN's conduction edge or within 0.3 eV of it, and at least four of those ionised. Even with their electrons kept at the defect, the nine fell by 25% on average (17% in HSE06 at those structures), and two by over 75%. ", "lab_check": "Nothing that this method gives for defects in this film has been checked against measurements. Against six measured amorphous oxides with Sn or Mg, HSE06's gaps were on average 31% too narrow, and HISS's and DD-PBE0's 12 and 15% off (root mean squares). What follows is of the same method in oxides of In, Ga and Zn alone. We found no measured barrier or rate that is known to be this defect's, so these values are unchecked. Models of films' anneals and transistors' drift that were built on like calculations have missed their tests against measurements.", "cell": {"atoms": "In20 Ga10 Sn10 Zn20 O85", "side_Å": 12.12, "film's_density_g/cm³": 6.36}, "site": "cell 5, site 68 (InGaSn), an O that was chosen at random, apart from its cell's others", "charges": [{"charge": "+2", "start": {"vacant_O_site_in_the_perfect_film": {"its_metals_(and_how_many_O_each_has)": "Ga at 1.81 Å (4 O), Sn at 1.98 Å (6 O), In at 2.15 Å (6 O)", "Bader_charge_e": -1.32, "electron's_potential_energy_over_the_mean_at_O_eV": 0.03}}, "search": "12 relaxations at neighbouring places, 18 NEBs and 25 saddles", "hops": [{"hop": "the vacancy moves", "saddles_on_the_way": 3, "film's_change": {"furthest_move": "O by 1.97 Å", "move_over_0.5_Å": "6 O, 3 Zn and 1 In", "bonds_broken": "4 In–O, 1 Ga–O and 4 Zn–O", "bonds_made": "2 In–O, 1 Ga–O and 4 Zn–O"}, "saddle": {"its_unstable_mode_moves_most": "O", "moving_O's_metals": "Sn at 2.00 Å (5 O), In at 2.11 Å (5 O), In at 2.33 Å (6 O)", "atoms_within_3.5_Å_of_the_moving_O_xyz": "O 0.00 0.00 0.00; Sn 0.11 -0.77 -1.84; In 0.99 0.80 1.68; In -2.08 -0.70 0.80; Ga 0.21 2.23 -0.95; O -1.95 -0.87 -1.42; O -1.03 0.37 2.37; O -0.18 1.09 -2.57; O 0.53 2.70 0.84; O 2.69 -0.36 1.31; O 2.13 -0.79 -2.07; O -1.71 2.60 -0.83; O 2.57 2.24 -0.79", "imaginary_wavenumber_cm⁻¹": 130}, "end": {"metals_about_the_emptied_site": "In2SnZn"}, "end_over_the_start_eV": {"r²SCAN": -0.44, "HSE06": -0.38, "DD-PBE0": -0.38, "HISS": -0.37, "HSE06, relaxed": -0.39}, "barrier_eV": {"r²SCAN": 0.64, "HSE06": 0.78, "DD-PBE0": 0.79, "HISS": 0.9, "HSE06, relaxed": 0.77}, "barrier's_range_across_methods": {"eV": 0.26, "percent_of_their_mean": 34}, "zero-point_change_eV": -0.07, "rates": {"100 °C": {"prefactor_THz": 920.0, "log10_of_the_rate_per_second": {"r²SCAN": 6.3, "HSE06": 4.5, "DD-PBE0": 4.3, "HISS": 2.8, "HSE06, relaxed": 4.6}, "range_in_decades": 3.5}, "250 °C": {"prefactor_THz": 770.0, "log10_of_the_rate_per_second": {"r²SCAN": 8.7, "HSE06": 7.4, "DD-PBE0": 7.3, "HISS": 6.2, "HSE06, relaxed": 7.5}, "range_in_decades": 2.5}, "400 °C": {"prefactor_THz": 720.0, "log10_of_the_rate_per_second": {"r²SCAN": 10.1, "HSE06": 9.1, "DD-PBE0": 9.0, "HISS": 8.1, "HSE06, relaxed": 9.1}, "range_in_decades": 2.0}}}, {"hop": "the vacancy moves", "saddles_on_the_way": 1, "film's_change": {"furthest_move": "O by 1.73 Å", "move_over_0.5_Å": "2 O", "bonds_broken": "2 In–O", "bonds_made": "1 In–O and 1 Zn–O"}, "saddle": {"its_unstable_mode_moves_most": "O", "moving_O's_metals": "Ga at 1.76 Å (4 O), Sn at 1.92 Å (5 O)", "atoms_within_3.5_Å_of_the_moving_O_xyz": "O 0.00 0.00 0.00; Ga -0.17 1.68 0.48; Sn -0.23 -1.91 -0.02; O 1.76 -1.82 -0.62; O -2.14 1.76 0.43; O -2.22 -1.64 -0.66; O 2.33 1.62 0.57; O 0.08 2.74 -0.96; O -0.52 -2.04 2.03; O 0.14 1.97 2.25; In 0.41 0.00 2.97; In 2.99 -0.52 0.68; In -2.78 1.24 -1.55; O 2.11 -1.07 2.51", "imaginary_wavenumber_cm⁻¹": 156}, "end": {"metals_about_the_emptied_site": "In2SnZn"}, "end_over_the_start_eV": {"r²SCAN": 0.32, "HSE06": 0.35, "DD-PBE0": 0.35, "HISS": 0.38, "HSE06, relaxed": 0.35}, "barrier_eV": {"r²SCAN": 0.66, "HSE06": 0.67, "DD-PBE0": 0.67, "HISS": 0.68, "HSE06, relaxed": 0.67}, "barrier's_range_across_methods": {"eV": 0.03, "percent_of_their_mean": 4}, "zero-point_change_eV": -0.02, "rates": {"100 °C": {"prefactor_THz": 11.0, "log10_of_the_rate_per_second": {"r²SCAN": 4.2, "HSE06": 4.0, "DD-PBE0": 4.0, "HISS": 3.8, "HSE06, relaxed": 4.1}, "range_in_decades": 0.4}, "250 °C": {"prefactor_THz": 11.0, "log10_of_the_rate_per_second": {"r²SCAN": 6.7, "HSE06": 6.6, "DD-PBE0": 6.6, "HISS": 6.5, "HSE06, relaxed": 6.6}, "range_in_decades": 0.3}, "400 °C": {"prefactor_THz": 11.0, "log10_of_the_rate_per_second": {"r²SCAN": 8.1, "HSE06": 8.0, "DD-PBE0": 8.0, "HISS": 7.9, "HSE06, relaxed": 8.1}, "range_in_decades": 0.2}}}, {"hop": "the vacancy moves", "saddles_on_the_way": 3, "at_the_highest": "a rearrangement on the way", "film's_change": {"furthest_move": "O by 1.99 Å", "move_over_0.5_Å": "3 O and 1 In", "bonds_broken": "3 In–O, 1 Ga–O and 2 Zn–O", "bonds_made": "2 In–O, 1 Ga–O and 2 Zn–O"}, "saddle": {"its_unstable_mode_moves_most": "O", "moving_O's_metals": "Sn at 2.08 Å (5 O), In at 2.20 Å (5 O), In at 2.23 Å (6 O)", "atoms_within_3.5_Å_of_the_moving_O_xyz": "O 0.00 0.00 0.00; Sn 0.41 -1.68 1.16; In 0.95 1.38 -1.42; In -1.94 1.08 -0.19; Ga 0.63 1.83 1.77; O -1.62 -1.63 1.51; O 0.85 2.65 0.20; O -1.29 1.74 1.83; Zn -1.47 -1.66 -1.79; O 2.38 -1.47 0.82; O -1.01 2.03 -1.87; O -2.65 -0.18 -1.78; O 0.49 -3.34 0.07; O 3.03 1.22 -1.08", "imaginary_wavenumber_cm⁻¹": 144}, "end": {"metals_about_the_emptied_site": "In2SnZn"}, "end_over_the_start_eV": {"r²SCAN": -0.49, "HSE06": -0.47, "DD-PBE0": -0.47, "HISS": -0.43, "HSE06, relaxed": -0.48}, "barrier_eV": {"r²SCAN": 0.73, "HSE06": 0.81, "DD-PBE0": 0.82, "HISS": 0.91, "HSE06, relaxed": 0.8}, "barrier's_range_across_methods": {"eV": 0.19, "percent_of_their_mean": 23}, "zero-point_change_eV": -0.04, "rates": {"100 °C": {"prefactor_THz": 130.0, "log10_of_the_rate_per_second": {"r²SCAN": 4.3, "HSE06": 3.2, "DD-PBE0": 3.1, "HISS": 1.8, "HSE06, relaxed": 3.3}, "range_in_decades": 2.6}, "250 °C": {"prefactor_THz": 120.0, "log10_of_the_rate_per_second": {"r²SCAN": 7.1, "HSE06": 6.3, "DD-PBE0": 6.2, "HISS": 5.3, "HSE06, relaxed": 6.4}, "range_in_decades": 1.8}, "400 °C": {"prefactor_THz": 110.0, "log10_of_the_rate_per_second": {"r²SCAN": 8.6, "HSE06": 8.0, "DD-PBE0": 8.0, "HISS": 7.2, "HSE06, relaxed": 8.1}, "range_in_decades": 1.4}}}]}, {"charge": "0", "start": {"vacant_O_site_in_the_perfect_film": {"its_metals_(and_how_many_O_each_has)": "Ga at 1.81 Å (4 O), Sn at 1.98 Å (6 O), In at 2.15 Å (6 O)", "Bader_charge_e": -1.32, "electron's_potential_energy_over_the_mean_at_O_eV": 0.03}, "trapped_electrons": {"of_the_highest_filled_level": "Ga with 3 O has 18% (and gains 0.58 e), Sn with 5 O has 14% (and gains 0.60 e)", "closest_of_those_metals": "Ga–Sn at 2.75 Å, against 3.49 in the perfect film"}}, "search": "13 relaxations at neighbouring places, 13 NEBs and 16 saddles", "ionising": "It can give electrons to the conduction band. In r²SCAN the lowest such way found has its top 0.57 eV over the start. That is only an upper bound, and has no rate, since the band lies well over its true edge at this k-point. That way is lower than any hop that was found at this charge, so in r²SCAN it would probably ionise first.", "hops": [{"hop": "the vacancy moves", "saddles_on_the_way": 1, "film's_change": {"furthest_move": "O by 3.17 Å", "move_over_0.5_Å": "1 O", "bonds_broken": "1 In–O and 1 Ga–O", "bonds_made": "1 Ga–O and 1 Sn–O"}, "saddle": {"its_unstable_mode_moves_most": "O", "moving_O's_metals": "In at 2.09 Å (4 O), Ga at 2.10 Å (4 O), In at 2.22 Å (6 O)", "atoms_within_3.5_Å_of_the_moving_O_xyz": "O 0.00 0.00 0.00; In 1.83 -0.16 1.01; Ga 0.81 1.38 -1.37; In -1.14 -1.89 0.22; O 1.58 1.92 0.21; O 0.96 -2.42 -0.19; O -0.96 1.57 -1.87; Ga -0.65 0.76 2.54; Ga -2.44 0.92 -1.00; O -2.83 -0.51 0.02; O -1.05 -1.87 -2.01; Sn 1.00 -1.89 -2.21; O -2.01 -1.78 2.23", "imaginary_wavenumber_cm⁻¹": 311}, "end": {"trapped_electrons": {"of_the_highest_filled_level": "Ga with 3 O has 27% (and gains 0.82 e), In with 5 O has 11% (and gains 0.33 e)", "closest_of_those_metals": "Ga–In at 2.82 Å, against 3.29 in the perfect film"}, "metals_about_the_emptied_site": "In2Ga"}, "end_over_the_start_eV": {"r²SCAN": 0.6, "HSE06": 0.64, "DD-PBE0": 0.64, "HISS": 0.67, "HSE06, relaxed": 0.63}, "barrier_eV": {"r²SCAN": 3.44, "HSE06": 3.66, "DD-PBE0": 3.75, "HISS": 4.21, "HSE06, relaxed": 3.66}, "barrier's_range_across_methods": {"eV": 0.77, "percent_of_their_mean": 21}, "zero-point_change_eV": -0.06, "rates": {"100 °C": {"prefactor_THz": 310.0, "log10_of_the_rate_per_second": {"DD-PBE0": -36.1, "HISS": -42.4}, "range_in_decades": 6.3}, "250 °C": {"prefactor_THz": 270.0, "log10_of_the_rate_per_second": {"DD-PBE0": -21.7, "HISS": -26.1}, "range_in_decades": 4.5}, "400 °C": {"prefactor_THz": 250.0, "log10_of_the_rate_per_second": {"DD-PBE0": -13.7, "HISS": -17.1}, "range_in_decades": 3.5}}, "notes": ["At the saddle, in r²SCAN, HSE06 and relaxed HSE06, the highest filled level lies over the conduction edge or within 0.3 eV of it, so in a larger cell the band may take its electrons.", "At the saddle, the program warns of gap_may_close in HSE06 and relaxed HSE06."]}], "notes": ["The search went on past any minimum in which its electrons stayed on the same two metals, or in the same lone pair of a Sn, Sb or Ge, and counted that as its own site."]}], "note_on_the_runs": "A run of rough relaxations has up to four, with the time of all and the steps of the longest.", "run_times": ["rough r²SCAN relaxations of a search, in our DFT code, 7 runs (144 atoms): 157 to 1,993 s each on 4 vCPUs (AMD EPYC, Intel Xeon).", "rough r²SCAN bands, with their saddles and descents, in our DFT code, 31 runs (144 atoms): 225 to 4,674 s each on 4 vCPUs (AMD EPYC, Intel Xeon).", "r²SCAN saddle search and single point, in our DFT code, 5 runs (144 atoms): 207 to 550 s each on 8 vCPUs (AMD EPYC, Intel Xeon).", "single points in HSE06, DD-PBE0, HISS, with the search for lower states, in our DFT code, 5 runs (144 atoms): 561 to 1,262 s each on 16 vCPUs (AMD EPYC, AMD EPYC 9755, Intel Xeon).", "HSE06 saddle search and single point, in our DFT code, 2 runs (144 atoms): 598 to 908 s each on 16 vCPUs (AMD EPYC, AMD EPYC 9755).", "r²SCAN relaxation and single point, in our DFT code, 4 runs (144 atoms): 111 to 289 s each on 8 vCPUs (AMD EPYC, Intel Xeon).", "HSE06 relaxation and single point, in our DFT code, 3 runs (144 atoms): 349 to 790 s each on 16 vCPUs (AMD EPYC, AMD EPYC 9755, Intel Xeon).", "the whole cell's rough r²SCAN force constants, by finite differences, in our DFT code, 7 runs (144 atoms): 128 to 146 s each on one H100.", "single points in HSE06, DD-PBE0, HISS, with the search for lower states, in our DFT code, 3 runs (144 atoms): 36 to 160 s each on one H100.", "HSE06 saddle search and single point, in our DFT code, 2 runs (144 atoms): 25 to 28 s each on one H100.", "HSE06 relaxation and single point, in our DFT code (144 atoms): 21 s on one H100.", "single points in r²SCAN, HSE06, DD-PBE0, HISS, with the search for lower states, in our DFT code, 2 runs (144 atoms): 42 to 51 s each on one H100."]}